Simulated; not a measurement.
{"formula": "AgB4O6F", "space_group": "C2", "property": "band gap", "method": {"name": "HSE06, without phonons or spin–orbit coupling, but for the values that name the coupling", "program": "dft"}, "notes": ["The change that spin–orbit coupling makes to the gap is from HSE06 made self-consistent with it."], "structure": {"cell": {"a": 11.402, "b": 6.558, "c": 7.847, "beta": 109.31}, "sites": [["Ag", "4c", 0.1473, 0, 0.2229], ["B", "4c", 0.0604, 0.3124, 0.8246], ["B", "4c", 0.0968, 0.6654, 0.7868], ["B", "4c", 0.12, 0.5416, 0.2919], ["B", "4c", 0.1935, 0.0142, 0.8103], ["O", "4c", 0.0259, 0.7049, 0.2621], ["O", "4c", 0.0622, 0.3484, 0.2103], ["O", "4c", 0.0995, 0.1132, 0.8526], ["O", "4c", 0.1419, 0.468, 0.8283], ["O", "4c", 0.1873, 0.8058, 0.7982], ["O", "4c", 0.2127, 0.617, 0.2182], ["F", "4c", 0.1742, 0.5094, 0.4796]], "relaxed_in": "r²SCAN", "starting_structure": "a guess, made by putting other elements into another crystal's structure, and relaxing or resizing it with learned potentials"}, "values": {"band_gap_eV": 5.51, "gap_type": "direct", "valence_top_at": "Γ", "conduction_bottom_at": "Γ", "least_direct_gap_eV": 5.51, "band_gap_with_spin_orbit_eV": 5.4, "least_direct_gap_with_spin_orbit_eV": 5.4}, "ground_state": {"method": "r²SCAN", "program": "dft", "energy_above_hull_meV_per_atom": 1, "band_gap_eV": 4.01, "magnetic_order": "none"}, "notes_on_the_results": {"on_the_method": {"known_error": "In our tests on crystals other than halides to which it gave 4 to 6 eV, HSE06 missed 14 measured band gaps by 0.4 eV on average, nearly always too narrow, and 28 edges of absorption by as much, either way."}}, "run_times": {"this_property": ["HSE06 single point with band energies, 2 runs (24 atoms): 33 s (18 k-points, bands at 5 k-points) and 37 s (3×3×3 k-mesh, bands at 6 k-points) on 16 vCPUs (AMD EPYC).", "r²SCAN+SOC single point with band energies (24 atoms, 3×3×3 k-mesh, with a search for the band edges over many further k-points): 25 s on 16 vCPUs (AMD EPYC).", "HSE06+SOC single point with band energies (24 atoms, 18 k-points, bands at 1 k-point): 3.9 min on 16 vCPUs (AMD EPYC).", "Together these used 88 vCPU-minutes."]}}